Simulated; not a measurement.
{"series": "Adsorption of fluorinating gases on 4H-SiC(0001), with one OH on each top Si atom", "what_changes": "the gas", "about": "These values are gathered from the members' own records, and the series may have further members that aren't given here. A pair of members is compared in the methods that have both. The methods disagree on it if two put it in opposite orders, each by more than any stated margin, and it's otherwise too close to tell if one is within that margin. Signs are counted likewise. A percentage is null where the mean size is within the margin. Agreement between methods doesn't show that they're right.", "quantities": [{"quantity": "adsorption energy, in eV", "methods_and_checks": ["Plane-wave PAW DFT, with one adsorbate in a periodic slab's cell. A learned potential proposed the poses, r²SCAN+rVV10 relaxed the best, and the other functionals took its lowest structure, which they relaxed again on metals and left as it was elsewhere, so another form may be lower in them. Each value is for the lowest structure found in which the adsorbate stays whole, counted from the clean slab and the free adsorbate, and is negative for binding. A member that reacted in every start, or in effect in its lowest structure, is missing. Reactions weren't searched for and no barrier was calculated, so a member with no remark on a lower product may be only metastable too. Members can also differ in their cell, as each one's coverage shows, and unlike surfaces in their slab's thickness and in how fully they're ended."], "members": [{"member": "HF", "note": "1.0 per nm²; hydrogen-bonded; its class is unchecked against measurements", "r²SCAN+rVV10": -0.53, "rev-vdW-DF2": -0.48, "RPBE-D3": -0.36, "HSE06-D3": -0.47, "ωB97M-V": -0.43}, {"member": "F2", "note": "1.0 per nm²; no bond to the surface; the search also met a lower product of a reaction, at -4.17 eV in r²SCAN+rVV10; its class is unchecked against measurements", "r²SCAN+rVV10": -0.18, "rev-vdW-DF2": -0.17, "RPBE-D3": -0.12, "HSE06-D3": -0.03, "ωB97M-V": -0.06}, {"member": "NF3", "note": "1.0 per nm²; hydrogen-bonded; its class is unchecked against measurements", "r²SCAN+rVV10": -0.22, "rev-vdW-DF2": -0.16, "RPBE-D3": -0.11, "HSE06-D3": -0.14, "ωB97M-V": -0.21}, {"member": "SF6", "note": "1.0 per nm²; no bond to the surface; its class is unchecked against measurements", "r²SCAN+rVV10": -0.24, "rev-vdW-DF2": -0.17, "RPBE-D3": -0.19, "HSE06-D3": -0.2, "ωB97M-V": -0.23}, {"member": "ClF3", "note": "1.0 per nm²; hydrogen-bonded; its class is unchecked against measurements", "r²SCAN+rVV10": -0.53, "rev-vdW-DF2": -0.48, "RPBE-D3": -0.35, "HSE06-D3": -0.37, "ωB97M-V": -0.38}, {"member": "XeF2", "note": "1.0 per nm²; hydrogen-bonded; its class is unchecked against measurements", "r²SCAN+rVV10": -0.34, "rev-vdW-DF2": -0.26, "RPBE-D3": -0.23, "HSE06-D3": -0.32, "ωB97M-V": -0.35}], "agreement": {"margin": 0.05, "all methods": {"on_each_member's_sign": {"agree": 5, "disagree": 0, "too_close_to_tell": 1}, "on_each_pair's_order": {"agree": 9, "disagree": 0, "too_close_to_tell": 6}}, "rev-vdW-DF2 against r²SCAN+rVV10": {"on_each_member's_sign": {"agree": 6, "disagree": 0}, "on_each_pair's_order": {"agree": 11, "disagree": 0, "too_close_to_tell": 4}, "mean_difference": 0.0533, "mean_absolute_difference_as_percent_of_the_mean_size": 15.7, "mean_absolute_difference_in_changes_between_members_as_percent_of_their_mean_size": 15.1}, "RPBE-D3 against r²SCAN+rVV10": {"on_each_member's_sign": {"agree": 6, "disagree": 0}, "on_each_pair's_order": {"agree": 11, "disagree": 0, "too_close_to_tell": 4}, "mean_difference": 0.113, "mean_absolute_difference_as_percent_of_the_mean_size": 33.3, "mean_absolute_difference_in_changes_between_members_as_percent_of_their_mean_size": 35.3}, "HSE06-D3 against r²SCAN+rVV10": {"on_each_member's_sign": {"agree": 5, "disagree": 0, "too_close_to_tell": 1}, "on_each_pair's_order": {"agree": 11, "disagree": 0, "too_close_to_tell": 4}, "mean_difference": 0.085, "mean_absolute_difference_as_percent_of_the_mean_size": 25.0, "mean_absolute_difference_in_changes_between_members_as_percent_of_their_mean_size": 37.8}, "ωB97M-V against r²SCAN+rVV10": {"on_each_member's_sign": {"agree": 6, "disagree": 0}, "on_each_pair's_order": {"agree": 11, "disagree": 0, "too_close_to_tell": 4}, "mean_difference": 0.0633, "mean_absolute_difference_as_percent_of_the_mean_size": 19.6, "mean_absolute_difference_in_changes_between_members_as_percent_of_their_mean_size": 43.9}}}]}